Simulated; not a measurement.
{"reaction": "TaHCp2(OH)2 + H2O → TaCp2(OH)3 + H2", "what": "Protolysis in the gas: the OH of H2O takes the place of H on Ta, and that leaves with its H.", "abbreviations": {"Cp": "cyclopentadienyl, C5H5"}, "about": "One reaction of two uncharged molecules in the gas. The first is a precursor for atomic layer or chemical vapour deposition, a fragment of one or the product of its earlier exchanges, and the other a co-reactant, etchant, by-product or radical that it may meet. Such reactions run where doses overlap, and are only analogues of those on a surface. The reaction was listed by rule, so the same pair may react faster in another way, and its molecules may never have been made. Each is taken as a monomer, though some, such as BH3 and many of Al's, dimerise. Formulas show which atoms are joined, and no multiple bonds.", "method": {"program": "PySCF 2.15.1, in Gaussian basis sets with density fitting. Elements beyond Kr have scalar-relativistic core potentials, and lighter ones no relativity.", "search": "The learned potential OrbMol-v2 searched each molecule's shapes, conformers and spins. It sought the path from random guesses with the bonds half made, and by drawing the free molecules together, and followed each saddle down on both sides. Isomers of one complex are taken to interconvert freely.", "structures": "The lowest few forms of each molecule and the lowest path's saddles were relaxed in ωB97X-D3(BJ), in def2-TZVP with def2-SVP on C and H. So were that path's intermediates, and the reactants' complex and the deepest one where the potential binds them by over 34 kJ/mol, in one whole spin. That functional also gave the harmonic vibrations (by finite differences), the dipoles, the Mayer bond orders and the Hirshfeld charges, whose free atoms are spherical, spin-restricted Hartree–Fock ones.", "energies": "Single points on those structures in def2-TZVPD, with no counterpoise correction. ωB97M-V is the main method, and each molecule has the spin that is lowest in it. Open shells are unrestricted, and so is a singlet saddle, pair's complex or molecule with a partly filled d shell, where ωB97X-D3(BJ) finds that lower. Those states were tested for stability only in that functional, from which the others start. The d⁰ molecules of Cr, Ru and Os were tested too, unless a doubt says otherwise, but are taken as open shells only where all four functionals prefer that by 8 kJ/mol or more, since exact exchange favours it. Other singlet molecules are restricted and untested. r²SCAN has no exact exchange, and usually puts barriers too low. Spin–orbit coupling is left out, but for the levels of free O, OH and halogen atoms, which are from separate first-order PBE0 runs in our DFT code.", "thermal_terms": "Ideal gases at 1 bar, of rigid rotors with unscaled harmonic vibrations, each in one conformer. The entropy of modes under about 100 cm⁻¹ is damped by Grimme's formula. All the methods share these terms.", "rates": "Transition-state theory from the free reactants over each saddle, with Eckart's tunnelling. That is in series with their meeting, as hard spheres 5 Å across, and with the products' parting, by detailed balance with such a meeting (or for a single product, with its falling apart at kT/h). They're forward rates, in the limit of high pressure, with any complex in a steady state. An error of 10 kJ/mol changes one eightfold at 300 °C. The shared entropies' error can be tenfold too, and isn't in the spread."}, "known_errors": ["Against measurements on small molecules, ωB97M-V missed three of our five marks. Its reaction enthalpies are off by 7 kJ/mol on average (8%) in 27 cases with no transition metal, which passed, and by 20 (24%) in 14 with one, which missed. Its 16 rates of abstraction are off threefold on average, which passed. Its 12 other rates are off twentyfold, and their changes between like cases by 106%, which missed. The worst are its only two of transition metals: Ti(NMe2)4 with NH3 is ten million times too slow, for no known reason, and Fe(CO)4 with H2, which changes spin, 20,000 times too fast. Its 20 activation energies are off by 7 kJ/mol (42%), which missed. In that order CCSD(T), which lacks that Ti case, is off by 6%, 16%, elevenfold, eightfold and 21%. Four more cases have no calculated rate. Nearly all the rates are of silanes and germanes, and none is of Mo, W, Ru, Rh or Ir, nor of an exchange between centres, a silylation, an addition to an oxo or a transfer of O.", "In 47 random cases with a rate, most of them small, a separate search from other random starts gave one over ten times higher in 1 (2%), by 300,000 times, and over ten times lower in 2.", "DFT refines only the potential's lowest saddle for a stage, unless that fails. "], "molecules": {"TaHCp2(OH)2": {"spin": "singlet", "reacting_bonds": ["Ta–H 1.75 Å, order 0.89"], "charges_e": ["Ta +0.53"], "dipole_D": 3.42, "symmetry_number": 1}, "H2O": {"spin": "singlet", "reacting_bonds": ["H–O 0.96 Å, order 1.00"], "dipole_D": 2.05, "symmetry_number": 2}, "TaCp2(OH)3": {"spin": "singlet", "reacting_bonds": ["Ta–O 1.94 Å, order 1.16"], "charges_e": ["Ta +0.72"], "dipole_D": 2.22, "symmetry_number": 1}, "H2": {"spin": "singlet", "reacting_bonds": ["H–H 0.76 Å, order 1.00"], "dipole_D": 0.0, "symmetry_number": 2}}, "reaction_enthalpy_at_298_K_kJ_mol": {"ωB97M-V": -51.7, "PW6B95-D3(BJ)": -41.2, "PBE0-D3(BJ)": -46.1, "r²SCAN-D4": -74.0, "range": "32.8 kJ/mol, 62% of their mean size", "signs": "agree"}, "of_which_zero_point_kJ_mol": -25.8, "reaction_entropy_at_298_K_J_mol_K": -13.3, "ωB97M-V_reaction_free_energy_at_1_bar_kJ_mol": {"100 °C": -46.7, "200 °C": -45.9, "300 °C": -45.4, "400 °C": -45.4}, "paths": [{"whole_spin": "singlet", "tries": 224, "path": "The lowest found. A lower one may exist.", "stages": [{"saddle_between": "the reactants' complex and the products' complex, by descents on the potential, whose saddle is like this one", "imaginary_mode_cm-1": "1100i", "enthalpy_over_the_free_reactants_at_298_K_kJ_mol": {"ωB97M-V": 72.5, "PW6B95-D3(BJ)": 80.8, "PBE0-D3(BJ)": 69.9, "r²SCAN-D4": 45.4, "range": "35.4 kJ/mol, 53% of their mean size", "signs": "agree"}, "of_which_zero_point_kJ_mol": -8.1, "entropy_at_298_K_J_mol_K": -150.4, "parting": ["Ta–H 2.02 Å, order 0.44", "H–O 1.30 Å, order 0.34"], "forming": ["Ta–O 2.20 Å, order 0.56", "H–H 0.97 Å, order 0.47"], "other_bonds_between_the_two": ["Ta–H 2.05 Å, order 0.20"], "charge_on_the_first_reactants_atoms_e": 0.08, "structure_Å": "Ta 0.00 0.00 0.00; C 2.02 0.18 1.31; H 2.61 1.08 1.18; C 1.00 -0.01 2.26; H 0.63 0.75 2.96; C 0.43 -1.29 2.05; H -0.40 -1.72 2.61; C 1.15 -1.92 1.01; H 0.92 -2.89 0.57; C 2.12 -1.02 0.53; H 2.79 -1.18 -0.31; C -3.36 -1.36 -1.27; H -3.98 -1.31 -2.17; C -2.96 -0.29 -0.52; H -3.20 0.75 -0.70; C -2.09 -0.77 0.57; H -2.22 -0.31 1.56; C -2.16 -2.25 0.46; H -1.67 -2.95 1.14; C -2.86 -2.58 -0.65; H -3.03 -3.59 -1.03; H 1.34 0.96 -1.17; O -0.46 1.71 0.81; H -1.03 2.24 0.26; O -0.03 -1.31 -1.43; H -0.85 -1.51 -1.90; O -0.81 1.26 -1.62; H 0.49 1.21 -1.58; H -1.14 0.72 -2.35"}], "lowest_complexes_found": [{"what": "the reactants' complex", "enthalpy_over_the_free_reactants_at_298_K_kJ_mol": {"ωB97M-V": -33.5, "PW6B95-D3(BJ)": -31.2, "PBE0-D3(BJ)": -32.5, "r²SCAN-D4": -34.3, "range": "3.1 kJ/mol, 9% of their mean size", "signs": "agree"}, "entropy_at_298_K_J_mol_K": -135.9, "parting": ["Ta–H 1.76 Å, order 0.91", "H–O 0.99 Å, order 0.94"], "forming": ["Ta–O 3.84 Å, order 0.00", "H–H 3.62 Å, order 0.00"], "charge_on_the_first_reactants_atoms_e": 0.07}]}], "rates": {"°C": [100, 200, 300, 400], "log10_rate_constant_cm3_per_molecule_and_s": {"ωB97M-V": [-24.0, -21.8, -20.3, -19.2], "PW6B95-D3(BJ)": [-25.2, -22.7, -21.1, -19.8], "PBE0-D3(BJ)": [-23.7, -21.5, -20.1, -19.0], "r²SCAN-D4": [-20.2, -18.8, -17.8, -17.1], "range": [5.0, 3.9, 3.3, 2.7]}, "ωB97M-V_log10_chance_per_collision": [-14.7, -12.6, -11.1, -10.0], "ωB97M-V_limited_at_300_°C_by": "a saddle", "ωB97M-V_tunnelling_factor_at_the_highest_saddle": [2.4, 1.7, 1.4, 1.3]}, "run_times": ["search over shapes, conformers and spins, with the learned potential OrbMol-v2, 2 runs (26 to 27 atoms): 200 to 330 s each on 16 vCPUs (AMD EPYC).", "ωB97X-D3(BJ) relaxations and vibrations, and single points in four functionals, in PySCF, 2 runs (26 to 27 atoms): 3,782 to 6,300 s each on 16 vCPUs (AMD EPYC, Intel Xeon).", "search over shapes, conformers and spins, with the learned potential OrbMol-v2, 2 runs (2 to 3 atoms): 12 to 13 s each on 4 vCPUs (Intel Xeon).", "ωB97X-D3(BJ) relaxations and vibrations, and single points in four functionals, in PySCF, 2 runs (2 to 3 atoms): 8 to 18 s each on 4 vCPUs (AMD EPYC).", "search for a reaction's path, with the learned potential OrbMol-v2, 2 runs (29 atoms): 1,498 to 1,644 s each on 16 vCPUs (AMD EPYC).", "ωB97X-D3(BJ) saddle search and vibrations, and single points in four functionals, in PySCF (29 atoms): 3,751 s on 16 vCPUs (AMD EPYC).", "ωB97X-D3(BJ) relaxation of a complex, its vibrations, and single points in four functionals, in PySCF (29 atoms): 6,412 s on 16 vCPUs (AMD EPYC)."]}